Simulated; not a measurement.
{"title": "Diffusion of Ti through orthorhombic MoN, as an interstitial", "series": ["Guests in orthorhombic MoN, between the sites", "Ti in conducting nitrides, between the sites"], "method": "Plane-wave PAW DFT in our DFT code, in a neutral periodic cell of the ideal crystal, of fixed size, at 0 K, with no zero-point energy or spin–orbit coupling. The learned potential PET-OMat-S 1.0 proposed starting structures, and gives none of the values. r²SCAN relaxed them with quicker settings: a 2×2×2 k-mesh, a smearing of 0.2 eV, coarser grids, larger cores for a host's late metals, and plane waves that fade out around 390 eV. r²SCAN's energies are single points at those structures, on a 7×7×6 mesh (interpolated from a coarser one) with that cutoff at 510 eV and a search for lower electronic and magnetic states, and are extrapolated from a smearing of 0.1 eV to none. PBEsol, RPBE and optB86b-vdW gave single points on the coarse mesh, with spin only where r²SCAN has moments and with those structures stretched to each one's own lattice, and take r²SCAN's correction for the mesh. HSE06 did likewise at r²SCAN's lattice, for r²SCAN's lowest form and highest saddle alone, though a hybrid on so coarse a mesh is unreliable in a conductor.", "search": "The potential found 13 forms and tried 79 paths between them. r²SCAN then made 21 relaxations, screened the saddles that could matter by single points, and made 19 climbing-image elastic bands, from bent starts. No saddle's vibrations were calculated. The search lets the guest push out a host atom that stays near, but adds no other defect to the ideal crystal. This is diffusion through the perfect lattice, while in a real film grain boundaries are often much faster.", "definitions": "The migration barrier is the highest saddle of the lowest path found on which the guest can travel without end, over the defect's lowest form. The highest saddle over the guest's own element is the solution energy plus the barrier. The guest comes from hexagonal close-packed Ti. A relaxation volume is by how much the defect would swell the crystal at a fixed shape (which the bulk modulus also assumes), and directions are on the conventional cell's three axes.", "known_errors": "Interstitials' barriers in compounds haven't been checked against measurements. In tests, a final mesh 1.6 times as dense moved 9 barriers by 0.01 eV on average (0.4% of their size, and 0.03 eV at most), and 21 vacancies' formation energies by 0.03 eV on average (1.4% of their size, and 0.13 eV at most). Cells of twice the size moved 14 barriers by 0.09 eV on average (3.0% of their size, and 0.39 eV at most), and 12 vacancies' formation energies by 0.07 eV on average (2.3% of their size, and 0.29 eV at most). VASP in our DFT code's place moved 7 barriers by 0.01 eV on average (0.3% of their size, and 0.02 eV at most), and 4 vacancies' formation energies by 0.01 eV on average (0.3% of their size, and 0.02 eV at most). The search can miss a lower path or form. Of 53 routes that a test searched again, twice as hard and with other potentials, 4 ended with a saddle or a resting form over 0.1 eV lower, and 2 with one that much higher, by up to 23% of the barrier. ", "doubts": ["Some of these results are doubtful; see the notes after them."], "host": {"name": "orthorhombic MoN", "structure": "MnP type, a distortion of the NiAs stacking, as a model of the hexagonal δ phase, which is unstable at 0 K in r²SCAN", "space_group": "Pnma (62)", "r²SCAN lattice constants, Å": [5.619, 2.854, 5.016], "r²SCAN bulk modulus, GPa": 355, "supercell": "96 sites, at least 10.24 Å from their images", "formation energy, eV per atom": {"r²SCAN": -0.51, "PBEsol": -0.61, "RPBE": -0.22, "optB86b-vdW": -0.59}, "r²SCAN mean Bader charges, e": {"Mo": 1.48, "N": -1.48}, "r²SCAN chemical potentials, in eV from the pure elements'": {"Mo-rich": {"Mo": 0.0, "N": -1.03}, "N-rich": {"Mo": -1.03, "N": 0.0}}}, "values": {"migration barrier, eV": {"r²SCAN": 1.75, "PBEsol": 1.45, "RPBE": 1.42, "optB86b-vdW": 1.47, "HSE06": 1.89}, "solution energy, eV": {"r²SCAN": 5.53, "PBEsol": 5.58, "RPBE": 5.23, "optB86b-vdW": 5.38}, "highest saddle over the guest's own element, eV": {"r²SCAN": 7.27, "PBEsol": 7.03, "RPBE": 6.66, "optB86b-vdW": 6.85}, "directions": "That barrier is for travel along [1 0 0] or any equivalent.", "migration barrier in all three dimensions, eV": {"r²SCAN": 2.09, "PBEsol": 2.36, "RPBE": 2.14, "optB86b-vdW": 2.23}, "agreement": "r²SCAN, PBEsol, RPBE and optB86b-vdW put the migration barrier from 1.42 to 1.75 eV, a spread of 19% of r²SCAN's value."}, "rates": {"about": "Each is log₁₀ of a rate in s⁻¹, as ν exp(−E/kT) with that functional's energy. ν is 4.5 THz, the frequency in a sine-shaped well of the limiting hop's r²SCAN height, length and mass. That leaves out the entropy and the number of equivalent hops, which can add two or more decades, and an error of 0.1 eV is 0.75 decades at 400 °C.", "one interstitial's passages over the highest saddle": {"100 °C": {"r²SCAN": -10.9, "PBEsol": -6.9, "RPBE": -6.6, "optB86b-vdW": -7.3}, "400 °C": {"r²SCAN": -0.4, "PBEsol": 1.8, "RPBE": 2.0, "optB86b-vdW": 1.6}, "800 °C": {"r²SCAN": 4.5, "PBEsol": 5.9, "RPBE": 6.0, "optB86b-vdW": 5.7}}}, "the lowest form, in r²SCAN": {"form": "The guest lies off the sites, 1.57 Å from the nearest.", "guest's nearest atoms' distances, Å": {"N": [1.89, 1.97, 1.97, 2.15], "Mo": [2.3, 2.3, 2.45]}, "guest's Bader charge, e": 1.33, "guest's Bader volume, Å³": 7.0, "guest's moment, μB": 0.0, "relaxation volume, Å³": 18.7, "atoms around the guest (x y z from it, Å)": "N -0.91 0.02 1.65; N -0.45 -1.52 -1.17; N -0.39 1.57 -1.12; N 2.13 0.01 -0.25; Mo 1.10 -1.81 0.88; Mo 1.07 1.87 0.82; Mo 1.00 -0.01 -2.23; Mo -1.92 -1.57 0.58; Mo -1.93 1.60 0.59; Mo -1.92 0.04 -1.78; Mo 0.88 0.09 2.97; N -0.55 -2.88 1.54; N -0.57 2.92 1.54; N -3.36 0.03 -0.21"}, "the highest saddle, in r²SCAN": {"on a hop in which": "an atom of Mo moves 1.66 Å and the guest moves 1.42 Å", "guest's nearest atoms' distances, Å": {"N": [1.93, 1.94, 2.07], "Mo": [2.36, 2.44, 2.44]}, "guest's Bader charge, e": 1.42, "guest's Bader volume, Å³": 7.8, "guest's moment, μB": 0.0, "relaxation volume, Å³": 21.1, "atoms around the guest (x y z from it, Å)": "N -1.16 -1.54 0.04; N -1.15 1.56 0.03; N 1.83 0.00 0.96; Mo 1.26 -0.03 -2.00; Mo 0.53 -1.64 1.73; Mo 0.54 1.65 1.72; Mo -2.41 0.01 -1.03; N -0.82 0.01 2.50; N -0.86 0.02 -2.51; Mo 0.47 2.81 -0.69; Mo 0.50 -2.81 -0.72; N 2.08 -1.67 -1.57; N 1.89 1.76 -1.75; Mo -2.33 1.49 1.82; Mo -2.33 -1.46 1.84; Mo 3.33 0.03 -0.61"}, "path": {"about": "Energies here are r²SCAN's with the quicker settings, over form A, which is the lowest with the final ones. These hops can be repeated without end, and each round advances the guest by 2.81 Å along [1 0 0] on average.", "forms": {"A": {"energy, eV": 0.0, "form": "The guest lies off the sites, 1.57 Å from the nearest."}, "B": {"energy, eV": 0.03, "form": "The guest is on a site of Mo, 0.05 Å from its centre. An atom of Mo (2.7 Å from the guest) lies off the sites, 1.91 Å from an atom of N."}, "C": {"energy, eV": 0.51, "form": "The guest is on a site of Mo, 0.1 Å from its centre. Empty or shared site: Mo (2.9 Å from the guest). An atom of Mo (2.7 Å from the guest) lies off the sites, 1.96 Å from an atom of N. An atom of Mo (3.9 Å from the guest) lies off the sites, 1.95 Å from an atom of N."}, "D": {"energy, eV": 0.26, "form": "The guest is on a site of Mo, 0.03 Å from its centre. An atom of Mo (4.6 Å from the guest) lies off the sites, 1.91 Å from an atom of N."}, "E": {"energy, eV": 0.3, "form": "The guest is on a site of Mo, 0.25 Å from its centre. An atom of Mo (2.6 Å from the guest) lies off the sites, 1.9 Å from an atom of N."}, "F": {"energy, eV": 0.23, "form": "The guest lies off the sites, 1.56 Å from the nearest."}}, "hops": [{"from": "A", "to": "B", "in which": "an atom of Mo moves 2.44 Å and the guest moves 2.18 Å", "top, eV": 1.17}, {"from": "B", "to": "C", "in which": "an atom of Mo moves 1.48 Å and an atom of Mo moves 1.2 Å", "top, eV": 1.02}, {"from": "C", "to": "D", "in which": "an atom of Mo moves 1.4 Å and an atom of Mo moves 1.29 Å", "top, eV": 0.84}, {"from": "D", "to": "E", "in which": "an atom of Mo moves 1.9 Å and an atom of Mo moves 1.67 Å", "top, eV": 1.12}, {"from": "E", "to": "F", "in which": "an atom of Mo moves 1.66 Å and the guest moves 1.42 Å", "top, eV": 1.72}, {"from": "F", "to": "A", "in which": "the guest moves 1.08 Å", "top, eV": 0.71}]}, "notes_on_the_results": {"doubts": ["With the quicker settings the perfect supercell distorts by itself, and gains 0.07 eV. Its defects may distort it differently, so their energies are uncertain by about that much."]}, "run_times": ["r²SCAN relaxation of the perfect supercell, in our DFT code (96 atoms): 48 s on 16 vCPUs (AMD EPYC).", "r²SCAN single points at the full cutoff, on the fine mesh with a search for lower electronic states, and on the coarse mesh, in our DFT code, 5 runs (96 to 97 atoms): 530 to 2,165 s each on 16 vCPUs (AMD EPYC, Intel Xeon).", "single points in PBEsol, RPBE, optB86b-vdW, in our DFT code, 2 runs (96 to 97 atoms): 63 to 481 s each on 8 vCPUs (AMD EPYC).", "relaxations of a reference crystal or molecule in each functional, in our DFT code, 8 runs (1 to 8 atoms): 6 to 66 s each on 8 vCPUs (AMD EPYC).", "a search for forms and paths with the learned potential PET-OMat-S 1.0, which only proposes structures (97 atoms): 776 s on 8 vCPUs (Intel Xeon).", "a stretch of the search for the lowest path, which is many r²SCAN relaxations and elastic bands, in our DFT code, 4 runs (97 atoms): 1,624 to 3,126 s each on 16 vCPUs (AMD EPYC, Intel Xeon).", "single points in HSE06, in our DFT code (97 atoms): 37 s on one H100."]}